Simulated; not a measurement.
{"series": "Adsorption of SiH2I2 on Ru(0001)", "what_changes": "how the surface is ended", "about": "These values are gathered from the members' own records, and the series may have further members that aren't given here. A pair of members is compared in the methods that have both. The methods disagree on it if two put it in opposite orders, each by more than any stated margin, and it's otherwise too close to tell if one is within that margin. Signs are counted likewise. A percentage is null where the mean size is within the margin. Agreement between methods doesn't show that they're right.", "quantities": [{"quantity": "adsorption energy, in eV", "methods_and_checks": ["Plane-wave PAW DFT, with one adsorbate in a periodic slab's cell. A learned potential proposed the poses, r²SCAN+rVV10 relaxed the best, and the other functionals took its lowest structure, which they relaxed again on metals and left as it was elsewhere, so another form may be lower in them. Each value is for the lowest structure found in which the adsorbate stays whole, counted from the clean slab and the free adsorbate, and is negative for binding. A member that reacted in every start, or in effect in its lowest structure, is missing. Reactions weren't searched for and no barrier was calculated, so a member with no remark on a lower product may be only metastable too. Members can also differ in their cell, as each one's coverage shows, and unlike surfaces in their slab's thickness and in how fully they're ended."], "members": [{"member": "Ru(0001), with a full layer of H in fcc hollows", "note": "1.0 per nm²; no bond to the surface; its class is unchecked against measurements", "r²SCAN+rVV10": -0.52, "rev-vdW-DF2": -0.45, "vdW-DF2": -0.43}, {"member": "Ru(0001), with a quarter layer of O in hcp hollows (2×2)", "note": "1.0 per nm²; I bonded to the surface's Ru at 2.68 Å; the search also met a lower product of a reaction, at -4.00 eV in r²SCAN+rVV10; its class is unchecked against measurements", "r²SCAN+rVV10": -1.38, "rev-vdW-DF2": -1.2}], "agreement": {"margin": 0.05, "all methods": {"on_each_member's_sign": {"agree": 2, "disagree": 0}, "on_each_pair's_order": {"agree": 1, "disagree": 0}}, "rev-vdW-DF2 against r²SCAN+rVV10": {"on_each_member's_sign": {"agree": 2, "disagree": 0}, "on_each_pair's_order": {"agree": 1, "disagree": 0}, "mean_difference": 0.125, "mean_absolute_difference_as_percent_of_the_mean_size": 13.2, "mean_absolute_difference_in_changes_between_members_as_percent_of_their_mean_size": 12.8}}}]}